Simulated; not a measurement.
{"series": "Local modes of C_Si–C_Si in β-Si₃N₄, by charge", "what_changes": "the charge", "about": "These values are gathered from the members' own records, and the series may have further members that aren't given here. A pair of members is compared in the methods that have both. The methods disagree on it if two put it in opposite orders, each by more than any stated margin, and it's otherwise too close to tell if one is within that margin. Signs are counted likewise. A percentage is null where the mean size is within the margin. Agreement between methods doesn't show that they're right.", "quantities": [{"quantity": "the harmonic wavenumber of the highest local vibrational mode of the defect's light atoms and their neighbours, in cm⁻¹", "methods_and_checks": ["Plane-wave PAW DFT in VASP, by finite displacements, in cells of 64 to 224 sites. Each method relaxes the defect itself, on one fixed lattice. A mode counts as local only outside the host's phonon bands, so a defect with none may still vibrate faster than one whose mode lies in a gap between them. Another method's value is for the mode that is highest in r²SCAN, though it may not be that method's own highest. It's r²SCAN's value times their ratio, which may be from a smaller cell or fewer k-points. A small v is a vacancy. For modes of heavier atoms, r²SCAN passed a check against 45 measured lines in semiconductors, with none in an oxide. It found no mode for one. Its harmonic values of the rest were 2.0% off on average and 9% at worst, and its changes between defects in one host were 8% off, with the right sign in 269 of the 270 that were over 3%. HSE06 was about 2% off, and PBEsol and RPBE 3 to 4% too low."], "members": [{"member": "-4", "note": "In r²SCAN it lies 100% above the host's phonon bands. The light atom with the largest share is C (66%), which is nearest to N at 1.19 Å and C at 1.31 Å. Its form may be metastable in r²SCAN.", "r²SCAN": 2244.0, "HSE06": 2276.0, "PBEsol": 2185.0, "RPBE": 2173.0}, {"member": "-2", "note": "In r²SCAN it lies 11% above the host's phonon bands. The light atom with the largest share is C (27%), which is nearest to N at 1.45 Å and N at 1.47 Å. The defect has another mode, which lies higher and above the bands, but has no value here.", "r²SCAN": 1239.0, "PBEsol": 1224.0, "RPBE": 1226.0}, {"member": "+1", "note": "In r²SCAN it lies 16% above the host's phonon bands. The light atom with the largest share is C (62%), which is nearest to N at 1.37 Å and N at 1.41 Å.", "r²SCAN": 1303.0, "HSE06": 1336.0, "PBEsol": 1304.0, "RPBE": 1299.0}], "agreement": {"margin": 10.0, "all methods": {"on_each_member's_sign": {"agree": 3, "disagree": 0}, "on_each_pair's_order": {"agree": 3, "disagree": 0}}, "PBEsol against r²SCAN": {"on_each_member's_sign": {"agree": 3, "disagree": 0}, "on_each_pair's_order": {"agree": 3, "disagree": 0}, "mean_difference": -24.3, "mean_absolute_difference_as_percent_of_the_mean_size": 1.6, "mean_absolute_difference_in_changes_between_members_as_percent_of_their_mean_size": 6.0}, "RPBE against r²SCAN": {"on_each_member's_sign": {"agree": 3, "disagree": 0}, "on_each_pair's_order": {"agree": 3, "disagree": 0}, "mean_difference": -29.3, "mean_absolute_difference_as_percent_of_the_mean_size": 1.8, "mean_absolute_difference_in_changes_between_members_as_percent_of_their_mean_size": 6.7}, "HSE06 against r²SCAN": {"on_each_member's_sign": {"agree": 2, "disagree": 0}, "on_each_pair's_order": {"agree": 1, "disagree": 0}, "mean_difference": 32.5, "mean_absolute_difference_as_percent_of_the_mean_size": 1.8, "mean_absolute_difference_in_changes_between_members_as_percent_of_their_mean_size": 0.1}}}]}